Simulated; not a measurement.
{"formula": "RaPa2N4", "space_group": "Fd-3m", "property": "effective masses", "method": {"name": "r²SCAN without spin–orbit coupling or phonons, as the bare bands' conductivity masses, averaged over each edge's carriers at 300 K", "program": "The DFT code and BoltzTraP2 26.3.1", "known_error": "We have no test on f bands, whose masses depend strongly on the functional."}, "notes": ["The distance to the next band is the least at one k-point, among the states within 0.1 eV of the edge.", "In reality an actinide's 5f bands are much changed by spin–orbit coupling and by correlation, which are left out, so the figures for any edge that is made of them are only a rough guide.", "The remaining notes are on the crystal's structure and ground state.", "Nearly all the compounds of Ra from which the hull is built are copies of like elements' compounds, so a missing competing phase is likelier than usual.", "Few compounds of Pa have been made, so a missing competing phase is likelier than usual.", "The gap in r²SCAN is typically 20 to 30% too narrow, by our tests.", "With spin–orbit coupling a gap in r²SCAN is usually too narrow, so it needn't be nearer the real one than the gap without."], "values": {"electron_mass_mₑ": 1.8, "electron_density_of_states_mass_mₑ": 2.5, "effective_density_of_conduction_states_at_300_K_per_cm3": 1e+20, "conduction_bottom_at": "Γ", "distance_to_the_next_conduction_band_eV": 0.0, "hole_mass_mₑ": 1.4, "hole_density_of_states_mass_mₑ": 2.8, "effective_density_of_valence_states_at_300_K_per_cm3": 1.2e+20, "valence_top_at": "Γ", "distance_to_the_next_valence_band_eV": 0.0}, "structure": {"origin_choice": 2, "cell": {"a": 10.246}, "sites": [["Ra", "8a", 0.125, 0.125, 0.125], ["Pa", "16d", 0.5, 0.5, 0.5], ["N", "32e", 0.2774, 0.2774, 0.2774]], "relaxed_in": "r²SCAN", "starting_structure": "a guess, made by putting other elements into another crystal's structure, with its cell estimated from like compounds, by learned potentials and a fit to DFT's volumes"}, "ground_state": {"method": "r²SCAN", "program": "dft", "energy_above_hull_meV_per_atom": 0, "magnetic_order": "none"}, "notes_on_the_results": {"notes": ["Two bands meet at the conduction bottom, to within 5 meV.", "Three bands meet at the valence top, to within 5 meV."]}, "run_times": {"this_property": ["r²SCAN single point with band energies (14 atoms, 4×4×4 k-mesh, bands at 16 k-points): 29 s on 4 vCPUs (Intel Xeon).", "r²SCAN single point with band energies, 4 runs (14 atoms, 4×4×4 k-mesh): from 14 s (bands at 84 k-points) to 58 s (bands at 320 k-points) on 16 vCPUs, summing to 1.9 min.", "BoltzTraP2, band interpolation and Boltzmann transport (14 atoms, 18 bands, 156 irreducible k-points): 8 s on 4 vCPUs (AMD EPYC).", "Together these used 33 vCPU-minutes."]}}